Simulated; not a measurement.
{"property": "energy of slip along a plane", "host": "GaP", "host_structure": "zinc-blende", "slip": "slip by 1/2[1 -1 0] on (1 1 1), in the shuffle set", "condition": "10×10²⁰ free holes per cm³", "series": ["The slip by 1/2[1 -1 0] on (1 1 1), in the shuffle set in zinc-blende GaP, by free carriers"], "definition": "It's the generalised stacking-fault energy: the excess over the perfect crystal, for each unit of area, as the crystal above a plane slips on that below. Its highest value is the unstable fault energy, and isn't a dislocation's Peierls barrier. On the straight path the atoms and the cell relax only along the normal. Its second half mirrors its first. On the free path they also relax sideways, at right angles to the vector. No atom relaxes along the vector, and the plane keeps its smallest cell, so a lower route may exist. The carriers have a uniform background of opposite charge in place of dopants, in the neutral crystal's lattice. The smearing weakens their binding, and a deep level can draw only on the carriers of this short cell.", "method": "r²SCAN, with plane waves and PAW, in a leaning periodic cell of 14 atoms with no vacuum, and one slip plane in its 22 Å. The learned potential PET-MAD mapped 143 shifts, up to 1.4 Å to either side of the straight path, in the unstrained neutral crystal. Its lowest route gave the free path's starts. The plane waves faded out smoothly about a cutoff of 360 eV, with Gaussian smearing of 0.1 eV, and energies are taken to zero width. It was relaxed on 10×10×1 k-points, and its energy is on 21×21×2. The DFT code's search for lower electronic states ran on each final structure, and included magnetic ones. HSE06, PBEsol and LDA repeated the highest points as single points on r²SCAN's structures, at 300, 300 and 300 eV. The structures were scaled by 0.998 for PBEsol and 0.989 for LDA, which brings the pure host to that functional's own volume. HSE06 took the coarser mesh, and its energies add r²SCAN's change from that to the finer one. There is no spin–orbit coupling, and no vibration or temperature. Neighbours are listed out to 2.88 Å, or to 1.22 times the nearest one's distance if that is more.", "known_errors": "The energy of slip hasn't been checked against measurements. Cells half as long again moved six curves' tops by 0.3% on average. A search on a wider grid, with about four times the points, found no lower unbroken path for any of 20 curves drawn at random. The effect of strain or of carriers hasn't been checked against measurements.", "geometry_r2SCAN": {"vector_in_the_printed_cells_ang": [1.928, -3.339, 0.0], "its_length_ang": 3.855, "gap_between_the_atomic_planes_ang": 2.361}, "straight_path": {"highest_energy_mJ_per_m2": {"r2SCAN": 1527, "HSE06": 1515, "PBEsol": 1333, "LDA": 1388}, "its_share_of_the_vector": 0.5, "steepest_slope_r2SCAN_GPa": 13.36, "curve_r2SCAN": {"share_of_the_vector": [0.071, 0.143, 0.214, 0.286, 0.357, 0.429, 0.5], "energy_mJ_per_m2": [48.0, 183, 411, 724, 1087, 1401, 1527], "restoring_stress_GPa": [3.24, 6.58, 9.91, 12.66, 13.13, 8.73, 0.0], "shortest_distance_across_the_plane_ang": ["Ga–P 2.36", "Ga–P 2.39", "Ga–P 2.43", "Ga–P 2.50", "Ga–P 2.62", "Ga–P 2.80", "Ga–P 2.98"]}, "at_the_highest_point_r2SCAN": {"on_the_coarser_mesh_mJ_per_m2": 1559, "nearest_inequivalent_atoms": [{"element": "Ga", "height_ang": -4.33, "neighbours_ang": "3 P at 2.355, 1 P at 2.387", "bader_charge_e": 0.91}, {"element": "P", "height_ang": -1.95, "neighbours_ang": "3 Ga at 2.368, 1 Ga at 2.387", "bader_charge_e": -0.83}, {"element": "Ga", "height_ang": -1.14, "neighbours_ang": "3 P at 2.368", "bader_charge_e": 0.94}, {"element": "P", "height_ang": 1.14, "neighbours_ang": "3 Ga at 2.388", "bader_charge_e": -0.93}, {"element": "Ga", "height_ang": 2.0, "neighbours_ang": "1 P at 2.363, 3 P at 2.388", "bader_charge_e": 0.9}, {"element": "P", "height_ang": 4.37, "neighbours_ang": "4 Ga at 2.360", "bader_charge_e": -0.87}], "cell_ang": [[3.855, 0.0, 0.0], [1.928, 3.339, 0.0], [-0.964, -0.556, 22.06]], "atoms_ang": ["P 0.000 0.000 1.170", "Ga 1.928 1.113 1.949", "P 1.928 1.113 4.319", "Ga 3.855 2.226 5.089", "P 3.855 2.226 7.476", "Ga 0.000 0.000 8.284", "P 2.891 1.669 10.561", "Ga 4.819 2.782 11.426", "P 4.819 2.782 13.789", "Ga 0.964 0.556 14.572", "P 0.964 0.556 16.931", "Ga 2.891 1.669 17.723", "P 2.891 1.669 20.080", "Ga 4.819 2.782 20.868"]}}, "free_path": {"highest_energy_mJ_per_m2": {"r2SCAN": 1424, "HSE06": 1414, "PBEsol": 1229, "LDA": 1279}, "its_share_of_the_vector": 0.5, "curve_r2SCAN": {"share_of_the_vector": [0.071, 0.143, 0.214, 0.286, 0.357, 0.429, 0.5, 0.571, 0.643, 0.714, 0.786, 0.857, 0.929], "energy_mJ_per_m2": [47.9, 182, 405, 706, 1042, 1319, 1424, 1319, 1042, 706, 405, 182, 47.9], "restoring_stress_GPa": [3.24, 6.5, 9.62, 11.93, 11.83, 7.37, 0.0, -7.37, -11.83, -11.93, -9.62, -6.5, -3.24], "move_to_the_side_ang": [-0.09, -0.17, -0.29, -0.41, -0.49, -0.41, -0.29, -0.17, -0.09], "shortest_distance_across_the_plane_ang": ["Ga–P 2.36", "Ga–P 2.39", "Ga–P 2.43", "Ga–P 2.50", "Ga–P 2.61", "Ga–P 2.77", "Ga–P 2.95", "Ga–P 2.77", "Ga–P 2.61", "Ga–P 2.50", "Ga–P 2.43", "Ga–P 2.39", "Ga–P 2.36"]}, "at_the_highest_point_r2SCAN": {"on_the_coarser_mesh_mJ_per_m2": 1451, "nearest_inequivalent_atoms": [{"element": "Ga", "height_ang": -4.29, "neighbours_ang": "2 P at 2.355, 1 P at 2.360, 1 P at 2.382", "bader_charge_e": 0.91}, {"element": "P", "height_ang": -1.91, "neighbours_ang": "1 Ga at 2.329, 1 Ga at 2.382, 2 Ga at 2.387", "bader_charge_e": -0.83}, {"element": "Ga", "height_ang": -1.1, "neighbours_ang": "1 P at 2.329, 2 P at 2.387", "bader_charge_e": 0.95}, {"element": "P", "height_ang": 1.1, "neighbours_ang": "1 Ga at 2.356, 2 Ga at 2.416", "bader_charge_e": -0.94}, {"element": "Ga", "height_ang": 1.99, "neighbours_ang": "2 P at 2.357, 2 P at 2.416", "bader_charge_e": 0.91}, {"element": "P", "height_ang": 4.35, "neighbours_ang": "4 Ga at 2.360", "bader_charge_e": -0.87}], "cell_ang": [[3.855, 0.0, 0.0], [1.928, 3.339, 0.0], [-1.385, -0.8, 22.007]], "atoms_ang": ["P 0.124 0.072 1.199", "Ga 2.052 1.185 1.982", "P 2.065 1.192 4.349", "Ga 3.995 2.307 5.125", "P 3.864 2.231 7.502", "Ga -0.027 -0.016 8.308", "P 2.575 1.487 10.516", "Ga 4.466 2.579 11.403", "P 4.531 2.616 13.760", "Ga 0.674 0.389 14.547", "P 0.675 0.390 16.905", "Ga 2.602 1.502 17.698", "P 2.598 1.500 20.055", "Ga 4.526 2.613 20.845"]}}, "perfect_crystal_r2SCAN": {"space_group": "F-43m (216)", "unstrained_cell_to_which_the_indices_refer": {"a_ang": 5.452, "b_ang": 5.452, "c_ang": 5.452, "alpha": 90.0, "beta": 90.0, "gamma": 90.0}, "bulk_modulus_at_fixed_shape_and_sites_GPa": 88, "unstrained_gap_eV": 1.85, "atoms": [{"element": "P", "neighbours_ang": "4 Ga at 2.361", "bader_charge_e": -0.89}, {"element": "Ga", "neighbours_ang": "4 P at 2.361", "bader_charge_e": 0.93}]}, "run_times": ["r²SCAN relaxation of the perfect crystal, in the DFT code (2 atoms): 7 s on 8 vCPUs (AMD EPYC).", "a search of paths of slip on the learned potential PET-MAD (8 atoms): 24 s on 16 vCPUs (AMD EPYC).", "r²SCAN single points of the perfect crystal, in the DFT code (14 atoms): 101 s on 8 vCPUs (Intel Xeon).", "r²SCAN relaxations and single points along a slip, in the DFT code, 3 runs (14 atoms): 153 to 2,737 s each on 16 vCPUs (AMD EPYC, Intel Xeon).", "HSE06 single points on r²SCAN's structures, in the DFT code (14 atoms): 302 s on 16 vCPUs (Intel Xeon 6975P-C).", "PBEsol search for the perfect crystal's volume, in the DFT code (2 atoms): 5 s on 8 vCPUs (AMD EPYC).", "PBEsol single points on r²SCAN's structures, in the DFT code (14 atoms): 187 s on 16 vCPUs (Intel Xeon).", "LDA search for the perfect crystal's volume, in the DFT code (2 atoms): 5 s on 8 vCPUs (AMD EPYC).", "LDA single points on r²SCAN's structures, in the DFT code (14 atoms): 108 s on 16 vCPUs (Intel Xeon 6975P-C)."]}